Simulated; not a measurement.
{"series": "Guests on sites of Cd at the intrinsic stacking fault on (1 1 1) in zinc-blende CdTe", "what_changes": "the guest", "about": "These values are gathered from the members' own records, and the series may have further members that aren't given here. A pair of members is compared in the methods that have both. The methods disagree on it if two put it in opposite orders, each by more than any stated margin, and it's otherwise too close to tell if one is within that margin. Signs are counted likewise. A percentage is null where the mean size is within the margin. Agreement between methods doesn't show that they're right.", "quantities": [{"quantity": "the segregation energy on the site nearest the fault's middle, in eV", "methods_and_checks": [{"for": ["Li on a site of Cd, at a charge of −1", "Na on a site of Cd, at a charge of −1", "Cu on a site of Cd, at a charge of −1", "Ag on a site of Cd, at a charge of −1"], "about": "Each energy is against a site far from the fault, and is negative where the fault binds the guest. The fault is polar: in r²SCAN an electron's potential energy steps by +0.015 eV across it, as the height rises towards the cation face. So a negative guest lies 0.015 eV higher anywhere above the fault, until free carriers screen the step. Its energies are shifted to count from the crystal on the other side, with the repeated cell's own field taken out. Every method takes r²SCAN's step, so they agree more than they otherwise would. r²SCAN relaxed a member in the DFT code, with plane waves and PAW, and any other functional is a single point on that structure, scaled to its own volume but for HSE06 and TASK. No segregation energy has been checked against a measurement."}, {"for": ["Be on a site of Cd, neutral", "Mg on a site of Cd, neutral", "Ca on a site of Cd, neutral", "Mn on a site of Cd, neutral", "Co on a site of Cd, neutral", "Zn on a site of Cd, neutral", "Hg on a site of Cd, neutral"], "about": "Each energy is against a site far from the fault, and is negative where the fault binds the guest. r²SCAN relaxed a member in the DFT code, with plane waves and PAW, and any other functional is a single point on that structure, scaled to its own volume but for HSE06 and TASK. No segregation energy has been checked against a measurement."}, {"for": ["Al on a site of Cd, at a charge of +1", "Sc on a site of Cd, at a charge of +1", "Fe on a site of Cd, at a charge of +1", "In on a site of Cd, at a charge of +1"], "about": "Each energy is against a site far from the fault, and is negative where the fault binds the guest. The fault is polar: in r²SCAN an electron's potential energy steps by +0.015 eV across it, as the height rises towards the cation face. So a positive guest lies 0.015 eV higher anywhere below the fault, until free carriers screen the step. Its energies are shifted to count from the crystal on the other side, with the repeated cell's own field taken out. Every method takes r²SCAN's step, so they agree more than they otherwise would. r²SCAN relaxed a member in the DFT code, with plane waves and PAW, and any other functional is a single point on that structure, scaled to its own volume but for HSE06 and TASK. No segregation energy has been checked against a measurement."}], "members": [{"member": "Li on a site of Cd, at a charge of −1", "r2SCAN": 0.016, "HSE06": 0.015, "PBEsol": 0.015}, {"member": "Be on a site of Cd, neutral", "r2SCAN": 0.021, "HSE06": 0.019, "PBEsol": 0.018}, {"member": "Na on a site of Cd, at a charge of −1", "r2SCAN": -0.008, "HSE06": -0.008, "PBEsol": -0.01}, {"member": "Mg on a site of Cd, neutral", "r2SCAN": -0.004, "HSE06": -0.004, "PBEsol": -0.007}, {"member": "Al on a site of Cd, at a charge of +1", "r2SCAN": 0.012, "HSE06": 0.012, "PBEsol": 0.008}, {"member": "Ca on a site of Cd, neutral", "r2SCAN": -0.041, "HSE06": -0.039, "PBEsol": -0.045}, {"member": "Sc on a site of Cd, at a charge of +1", "r2SCAN": -0.021, "HSE06": -0.02, "PBEsol": -0.029}, {"member": "Mn on a site of Cd, neutral", "r2SCAN": 0.0, "HSE06": -0.003, "PBEsol": -0.001}, {"member": "Fe on a site of Cd, at a charge of +1", "r2SCAN": 0.008, "HSE06": 0.005, "PBEsol": 0.004}, {"member": "Co on a site of Cd, neutral", "r2SCAN": 0.023, "HSE06": 0.014, "PBEsol": 0.031}, {"member": "Cu on a site of Cd, at a charge of −1", "r2SCAN": 0.039, "HSE06": 0.032, "PBEsol": 0.04}, {"member": "Zn on a site of Cd, neutral", "r2SCAN": 0.011, "HSE06": 0.009, "PBEsol": 0.011}, {"member": "Ag on a site of Cd, at a charge of −1", "r2SCAN": 0.022, "HSE06": 0.019, "PBEsol": 0.024}, {"member": "In on a site of Cd, at a charge of +1", "r2SCAN": 0.006, "HSE06": 0.007, "PBEsol": 0.005}, {"member": "Hg on a site of Cd, neutral", "r2SCAN": 0.005, "HSE06": 0.006, "PBEsol": 0.006}], "agreement": {"margin": 0.01, "all methods": {"on_each_member's_sign": {"agree": 7, "disagree": 0, "too_close_to_tell": 8}, "on_each_pair's_order": {"agree": 64, "disagree": 0, "too_close_to_tell": 41}}, "HSE06 against r2SCAN": {"on_each_member's_sign": {"agree": 8, "disagree": 0, "too_close_to_tell": 7}, "on_each_pair's_order": {"agree": 66, "disagree": 0, "too_close_to_tell": 39}, "mean_difference": -0.00167, "mean_absolute_difference_as_percent_of_the_mean_size": 14.8, "mean_absolute_difference_in_changes_between_members_as_percent_of_their_mean_size": 15.4}, "PBEsol against r2SCAN": {"on_each_member's_sign": {"agree": 8, "disagree": 0, "too_close_to_tell": 7}, "on_each_pair's_order": {"agree": 71, "disagree": 0, "too_close_to_tell": 34}, "mean_difference": -0.00127, "mean_absolute_difference_as_percent_of_the_mean_size": 18.1, "mean_absolute_difference_in_changes_between_members_as_percent_of_their_mean_size": 18.1}}}, {"quantity": "the segregation energy on the next site, 3.3 Å from the fault's middle, in eV", "methods_and_checks": [{"for": ["Li on a site of Cd, at a charge of −1", "Na on a site of Cd, at a charge of −1", "Cu on a site of Cd, at a charge of −1", "Ag on a site of Cd, at a charge of −1"], "about": "Each energy is against a site far from the fault, and is negative where the fault binds the guest. The fault is polar: in r²SCAN an electron's potential energy steps by +0.015 eV across it, as the height rises towards the cation face. So a negative guest lies 0.015 eV higher anywhere above the fault, until free carriers screen the step. Its energies are shifted to count from the crystal on the other side, with the repeated cell's own field taken out. Every method takes r²SCAN's step, so they agree more than they otherwise would. r²SCAN relaxed a member in the DFT code, with plane waves and PAW, and any other functional is a single point on that structure, scaled to its own volume but for HSE06 and TASK. No segregation energy has been checked against a measurement."}, {"for": ["Be on a site of Cd, neutral", "Mg on a site of Cd, neutral", "Ca on a site of Cd, neutral", "Mn on a site of Cd, neutral", "Co on a site of Cd, neutral", "Zn on a site of Cd, neutral", "Hg on a site of Cd, neutral"], "about": "Each energy is against a site far from the fault, and is negative where the fault binds the guest. r²SCAN relaxed a member in the DFT code, with plane waves and PAW, and any other functional is a single point on that structure, scaled to its own volume but for HSE06 and TASK. No segregation energy has been checked against a measurement."}, {"for": ["Al on a site of Cd, at a charge of +1", "Sc on a site of Cd, at a charge of +1", "Fe on a site of Cd, at a charge of +1", "In on a site of Cd, at a charge of +1"], "about": "Each energy is against a site far from the fault, and is negative where the fault binds the guest. The fault is polar: in r²SCAN an electron's potential energy steps by +0.015 eV across it, as the height rises towards the cation face. So a positive guest lies 0.015 eV higher anywhere below the fault, until free carriers screen the step. Its energies are shifted to count from the crystal on the other side, with the repeated cell's own field taken out. Every method takes r²SCAN's step, so they agree more than they otherwise would. r²SCAN relaxed a member in the DFT code, with plane waves and PAW, and any other functional is a single point on that structure, scaled to its own volume but for HSE06 and TASK. No segregation energy has been checked against a measurement."}], "members": [{"member": "Li on a site of Cd, at a charge of −1", "r2SCAN": 0.003, "HSE06": 0.003, "PBEsol": 0.004}, {"member": "Be on a site of Cd, neutral", "r2SCAN": 0.025, "HSE06": 0.024, "PBEsol": 0.024}, {"member": "Na on a site of Cd, at a charge of −1", "r2SCAN": -0.011, "HSE06": -0.011, "PBEsol": -0.012}, {"member": "Mg on a site of Cd, neutral", "r2SCAN": -0.002, "HSE06": -0.001, "PBEsol": -0.003}, {"member": "Al on a site of Cd, at a charge of +1", "r2SCAN": 0.023, "HSE06": 0.024, "PBEsol": 0.021}, {"member": "Ca on a site of Cd, neutral", "r2SCAN": -0.02, "HSE06": -0.019, "PBEsol": -0.023}, {"member": "Sc on a site of Cd, at a charge of +1", "r2SCAN": -0.005, "HSE06": -0.002, "PBEsol": -0.01}, {"member": "Mn on a site of Cd, neutral", "r2SCAN": 0.0, "HSE06": -0.001, "PBEsol": 0.0}, {"member": "Fe on a site of Cd, at a charge of +1", "r2SCAN": 0.012, "HSE06": 0.013, "PBEsol": 0.008}, {"member": "Co on a site of Cd, neutral", "r2SCAN": 0.02, "HSE06": 0.014, "PBEsol": 0.028}, {"member": "Cu on a site of Cd, at a charge of −1", "r2SCAN": 0.024, "HSE06": 0.018, "PBEsol": 0.026}, {"member": "Zn on a site of Cd, neutral", "r2SCAN": 0.011, "HSE06": 0.009, "PBEsol": 0.011}, {"member": "Ag on a site of Cd, at a charge of −1", "r2SCAN": 0.008, "HSE06": 0.006, "PBEsol": 0.01}, {"member": "In on a site of Cd, at a charge of +1", "r2SCAN": 0.014, "HSE06": 0.016, "PBEsol": 0.013}, {"member": "Hg on a site of Cd, neutral", "r2SCAN": 0.002, "HSE06": 0.002, "PBEsol": 0.002}], "agreement": {"margin": 0.01, "all methods": {"on_each_member's_sign": {"agree": 7, "disagree": 0, "too_close_to_tell": 8}, "on_each_pair's_order": {"agree": 56, "disagree": 0, "too_close_to_tell": 49}}, "HSE06 against r2SCAN": {"on_each_member's_sign": {"agree": 8, "disagree": 0, "too_close_to_tell": 7}, "on_each_pair's_order": {"agree": 59, "disagree": 0, "too_close_to_tell": 46}, "mean_difference": -0.0006, "mean_absolute_difference_as_percent_of_the_mean_size": 15.0, "mean_absolute_difference_in_changes_between_members_as_percent_of_their_mean_size": 18.0}, "PBEsol against r2SCAN": {"on_each_member's_sign": {"agree": 8, "disagree": 0, "too_close_to_tell": 7}, "on_each_pair's_order": {"agree": 64, "disagree": 0, "too_close_to_tell": 41}, "mean_difference": -0.000333, "mean_absolute_difference_as_percent_of_the_mean_size": 17.2, "mean_absolute_difference_in_changes_between_members_as_percent_of_their_mean_size": 20.7}}}]}